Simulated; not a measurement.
{"property": "nucleation of a metal on a surface: a small cluster", "metal": "Nb", "atoms": 3, "substrate": "bare C54-TiSi₂(001)", "series": ["Nb clusters on bare C54-TiSi₂(001), by the number of atoms", "Clusters of 3 atoms on bare C54-TiSi₂(001), by the metal", "Clusters of 3 Nb atoms, by the substrate"], "slab": "The slab was cut from the bulk crystal, with 4 atomic layers. The lowest 2 are held at the bulk's places. Its cell has 96 atoms. This four-layer slab takes a slight (2×1) distortion, which is calculated and not a measured one. This clean face is only metastable. ", "method": "Plane-wave PAW DFT, with a dipole correction, a 3×3 k-mesh and 0.15 eV of Gaussian smearing, from which the energies are extrapolated to none. r²SCAN+rVV10 (cutoff 450 eV) chose the structures. RPBE (420 eV) and PBEsol (420 eV) relaxed those again wherever they give a value, with no wider search. All are on r²SCAN+rVV10's lattice. In the DFT code each final energy had a search for lower electronic states with collinear spins, which doesn't try every magnetic order. There is no spin–orbit, zero-point or thermal term, and no vibrations were calculated. The free atom is in each method's lowest state, which needn't be the real atom's.", "search": "The learned potentials PET-MAD-S v1.6.0 and PET-OMat-S v1.0.0 (with D3) and a third one relaxed 530 random, grown and altered starts, and any that split or came within 4.3 Å of its periodic image was dropped. r²SCAN+rVV10 at 450 eV on a 2×2 k-mesh shifted off Γ began to relax 9 of their low structures, and went on with 2, of which 2 had the full settings. A potential also chose some of the relaxations' steps, but every structure here ends on DFT's own forces (at most 0.06 eV/Å, or 0.08 in the other relaxed methods).", "definitions": "On the learned potentials most of this metal's clusters break bonds of this surface, so flat and heaped ones aren't compared. The energies are of the lowest structure that was met by relaxing clusters onto the surface, and include any reaction, so the binding against free atoms is only a lower bound. A positive binding is a gain.", "known_errors": "This method missed our own marks against measurements. In r²SCAN+rVV10, dimers' binding on metals had a median error of 47% (0.09 eV; always guessing the measured median gives 34%), too strong in 6 of 14, with the right sign in 10 of 11 changes over 0.1 eV. Lone atoms' binding, nearly all on metals, had a median error of 26% (0.53 eV; always guessing the measured median gives 15%), too strong in 21 of 26, with the right sign in 48 of 62 changes over 0.1 eV. Whether the flat cluster of six is the lower gave the observed wetting in 50 of 59 pairs, and wrongly said 'wets' in 9 and 'does not wet' in 0, while guessing that metals alone are wetted gets 50. No nitride, silica or passivated face was among these. A search of twice the effort from another seed, on 5 random pairs of this sort, ended over 0.1 eV lower for 3 of 10 structures and as much higher for 1 (by at most 0.6 eV, or 4% of that one's binding against free atoms).", "doubts": ["Some of these results are doubtful; see the notes after them."], "energies_eV": {"binding per atom, against lone adatoms": {"r²SCAN+rVV10": -1.63, "RPBE": -1.32, "PBEsol": -1.03}, "energy per atom over the bulk metal": {"r²SCAN+rVV10": -0.3, "RPBE": -0.15, "PBEsol": 0.04}, "binding per atom, against free atoms": {"r²SCAN+rVV10": 7.06, "RPBE": 6.53, "PBEsol": 7.67}}, "agreement_on_the_sign": {"binding per atom, against lone adatoms": "all 3 methods agree"}, "structures_in_r²SCAN+rVV10": {"surface_cell_ang": [[12.55, 0.0], [-1.76, 12.49]], "lowest": {"shape": "planar", "distances_between_neighbours_ang": [3.31, 3.45], "each_atom's_nearest_in_the_slab_ang": ["Si 2.50, Si 2.53, Si 2.60, Si 2.74, Si 2.78, Si 2.78", "Si 2.41, Si 2.61, Si 2.64, Si 2.70, Ti 2.71", "Si 2.43, Ti 2.54, Si 2.55, Si 2.59"], "heights_over_the_clean_slab's_highest_atom_but_H_ang": [-0.08, -0.21, 1.88], "slab_bonds_parted": {"Si–Si": 13, "Si–Ti": 10, "Ti–Ti": 2}, "largest_move_of_a_slab_atom_but_H_ang": 3.31, "bader_charge_e": 1.82, "atoms'_Hirshfeld_moments_muB": [0.0, 0.0, 0.0], "moment_of_the_cell_muB": 0.0, "work_function_eV": 4.11, "binding_within_the_cluster_lifted_off_and_frozen_eV": 2.28, "binding_of_that_frozen_cluster_to_the_slab_eV": 18.89, "distance_to_its_periodic_image_ang": 9.2, "atoms_from_its_middle_ang": ["Nb 0.18 1.65 -0.61", "Nb -1.87 -1.11 -0.74", "Nb 1.69 -0.54 1.35"], "nearest_slab_atoms_ang": ["Si -2.36 -2.10 -2.88", "Si 0.77 -1.06 -0.83", "Si 1.38 2.06 -2.77", "Si -2.33 1.44 -0.46", "Ti 3.07 0.13 -0.68", "Si 2.83 -2.48 0.17", "Si 4.23 -1.03 1.39", "Si 0.66 4.07 0.19", "Si -1.91 -3.73 -0.08", "Ti -0.57 0.09 -2.80", "Si -1.37 2.62 -2.65", "Si -4.15 -2.69 -0.57", "Si 2.71 2.80 -0.66", "Si -3.23 0.47 -2.71", "Ti -4.55 0.21 -0.52", "Ti -1.87 4.00 -0.53", "Si 0.28 -2.55 -2.73"]}}, "lone_adatom": {"binding_against_the_free_atom_eV": {"r²SCAN+rVV10": 8.69, "RPBE": 7.85, "PBEsol": 8.69}, "in_r²SCAN+rVV10": {"each_atom's_nearest_in_the_slab_ang": ["Si 2.49, Si 2.60, Si 2.64, Si 2.66, Ti 2.73, Si 2.76"], "heights_over_the_clean_slab's_highest_atom_but_H_ang": [-0.14], "slab_bonds_parted": {"Si–Si": 10, "Si–Ti": 5, "Ti–Ti": 1}, "largest_move_of_a_slab_atom_but_H_ang": 1.71, "bader_charge_e": 0.74, "atoms'_Hirshfeld_moments_muB": [0.0], "moment_of_the_cell_muB": 0.0, "work_function_eV": 4.44}}, "free_atom's_unpaired_electrons": {"r²SCAN+rVV10": 5.0, "RPBE": 5.0, "PBEsol": 5.0}, "bulk_metal_cohesive_energy_eV": {"r²SCAN+rVV10": 6.76, "RPBE": 6.39, "PBEsol": 7.7}, "clean_slab_in_r²SCAN+rVV10": {"work_function_eV": 3.84}, "other_runs": "Those of the lone adatom, the clean slab and the other references are in this pair's record of two atoms, and each smaller cluster's in its own.", "notes_on_the_results": {"doubts": ["Under the lone adatom, a slab atom over 4.5 Å away moved by 1.5 Å, so its energy may include a change of the surface itself.", "Under the lowest cluster of 2, a slab atom over 4.5 Å away moved by 1.7 Å, so its energy may include a change of the surface itself.", "Under the lowest cluster, a slab atom over 4.5 Å away moved by 1.2 Å, so its energy may include a change of the surface itself.", "On the learned potentials, bonds of the slab parted under 59% of the clusters of four that were let down on it. Such structures are many, so a lower one may well have been missed, for the lone adatom too.", "The program questioned the state or energy of the free atom in PBEsol (fractionally_occupied_shell)."]}, "run_times": ["relaxations with a learned potential, and not DFT, 2 runs (99 atoms): 19 to 26 s each on one shared H100.", "search for a cluster's structures on the learned potential PET-MAD-S v1.6.0 (99 atoms): 824 s on 8 vCPUs (Intel Xeon).", "search for a cluster's structures on the learned potential PET-OMat-S v1.0.0 (99 atoms): 497 s on 8 vCPUs (Intel Xeon).", "r²SCAN+rVV10 points of a first look at a cluster, in the DFT code, 3 runs (99 atoms): 11 s each on one H100.", "r²SCAN+rVV10 points of a first look at a cluster (first steps chosen on PET-MAD-S v1.6.0, corrected to them), in the DFT code, 3 runs (99 atoms): 20 to 24 s each on one H100.", "r²SCAN+rVV10 points of a first look at a cluster (first steps chosen on PET-OMat-S v1.0.0, corrected to them), in the DFT code, 3 runs (99 atoms): 18 to 21 s each on one H100.", "r²SCAN+rVV10 points that relax a cluster (first steps chosen on PET-OMat-S v1.0.0, corrected to them), in the DFT code, 2 runs (99 atoms): 14 to 30 s each on one H100.", "r²SCAN+rVV10 points that relax a cluster, with the search for lower states (first steps chosen on PET-OMat-S v1.0.0, corrected to them), in the DFT code, 2 runs (99 atoms): 73 to 76 s each on one H100.", "RPBE points that relax a cluster, with the search for lower states (first steps chosen on PET-OMat-S v1.0.0, corrected to them), in the DFT code (99 atoms): 43 s on one H100.", "PBEsol points that relax a cluster, with the search for lower states (first steps chosen on PET-OMat-S v1.0.0, corrected to them), in the DFT code (99 atoms): 61 s on one H100.", "r²SCAN+rVV10 single points of a cluster lifted off its slab, with the search for lower states, in the DFT code (3 atoms): 27 s on one H100."]}